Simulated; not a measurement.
{"material": "Fm-3m Ag(111) on Fdd2 Au₂O₃(010)", "family": "metals on semiconductors and insulators", "design": {"substrate": "Au2O3", "film": "Ag", "fit": 1}, "method": "One abrupt interface between two stoichiometric slabs in vacuum, at 0 K, with the film strained to the substrate. Indices are on the axes of each space group's standard setting. Each crystal was relaxed beforehand in r²SCAN+rVV10 in VASP. The learned potential PET-MAD ranked its faces and endings, and with D3 chose the arrangement, and but for magnetic metals and some other magnets set the film's thinning and inner displacements and each slab's far face, which DFT holds as they are. r²SCAN+rVV10 in our DFT code (PAW, 480 eV, dipole correction) relaxed up to 6 Å on each side of the interface, and the same atoms of each slab alone, for up to three pairs of endings. The values are those of the pair with the highest work of separation less the cost of its two cuts, which is the potential's less what the bare slabs gain in DFT. Band edges are those of the unstrained bulk crystals in HSE06, plus any spin–orbit shift from r²SCAN in VASP, lined up by the atoms' potentials in each slab's middle, and followed to the interface along any field there.", "check_against_measurements": {"summary": "The barriers were compared with published measurements on 249 pairs, whatever face was measured and with a pair's two barriers related by its measured gap, and were 0.45 eV off for electrons and 0.53 for holes (root mean square), with the largest misses on wide gaps. Their differences between two substrates under one metal beat predicting none, though for electrons only narrowly without the gaps of over 5 eV, but those between two metals on one substrate didn't: they were 0.44 eV off against 0.38, though 70% of those measured at 0.2 eV or more had the right sign. The works were compared with those of 62 pairs, mostly from liquid drops on ceramics or glass and then raised by 28% (the median by which the solid metals' calculated surface energies exceed their liquids' measured surface tensions), and were 0.76 J/m² too high on average, most of all on nitrides, SiC and diamond, and their differences were worse than predicting none (1.04 against 0.54 J/m²). The dipole is unchecked. Where two metals' barriers were calculated to differ by 0.65 eV or more, the measured difference was typically a third of that, so a ranking of metals is the calculation's, and may not hold in real contacts. The 25 electron barriers that were calculated at 0.6 eV or less, with 1.5 eV or more for holes, were 0.5 eV too low on average. About a fifth of the library was added after this comparison: most of its magnets, ordered alloys and semimetals, every crystal of over 24 atoms, and those with Pr, Nd or a noble gas. Eleven electron barriers with those metals, seven of them Cr's, were then 0.77 eV off, or 0.43 without Cr on BN, which was 2.2 eV too low. Three more were stopped unfinished.", "properties": {"electron barrier": {"bar": "missed, with an error in a change of substrate of 0.63 eV, against a bar of 0.40 and 1.31 for predicting no change", "least_change_taken_as_resolved": "0.65 eV"}, "hole barrier": {"bar": "missed, with an error in a change of substrate of 0.80 eV, against a bar of 0.40 and 1.71 for predicting no change", "least_change_taken_as_resolved": "0.8 eV"}}, "failed": {"a barrier's change between two metals on one substrate": "an error of 0.44 eV, against a bar of 0.40 and 0.38 for predicting no change", "work of separation": "an error in a change of 1.04 J/m², against a bar of 0.45 and 0.54 for predicting no change"}}, "warnings": ["Nothing tests how far the two crystals would react in time, or whether this interface could be grown. Other faces, endings or oxygen contents can give very different values."], "caution": "Some of these results are doubtful; see the notes after them.", "substrate": {"formula": "Au2O3", "space_group": "Fdd2", "lattice_lengths_A": [10.542, 12.862, 3.847], "face": "(010)", "cells_in_the_ending": 1, "outer_planes_before_relaxing": "O, Au at 0.5 Å, O at 1.1 Å, Au at 1.6 Å", "on_the_relaxed_bare_face": "each element's outermost atom lies at a depth of 0.0 Å for O and 0.5 Å for Au", "hse06_gap_eV": 2.5, "r2scan_rvv10_gap_without_spin_orbit_coupling_eV": 1.28, "spin_orbit_coupling_included": true, "bare_ionisation_energy_eV": 7.57, "bare_electron_affinity_eV": 5.06}, "film": {"formula": "Ag", "space_group": "Fm-3m", "lattice_lengths_A": [4.083, 4.083, 4.083], "face": "(111)", "cells_in_the_ending": 1, "outer_planes_before_relaxing": "Ag, Ag at 2.4 Å", "note": "The lattice lengths are the unstrained crystal's, and the bare levels the strained film's.", "bare_work_function_eV": 4.49}, "fit": "11 cells of Ag(111) on 4 of Au₂O₃(010), with [2-31] along [001], in 81.1 Å² and 195 atoms; the film is strained by +3.8% and −1.6% in the plane and −0.7% along its normal", "values": {"electron_barrier_eV": 1.46, "hole_barrier_eV": 1.04, "work_of_separation_J_per_m2": 2.36, "shortest_distance_across_A": 2.24, "interface_dipole_eV": -2.04}, "standard_errors": {}, "definitions": {"electron_barrier_eV": "The substrate's conduction edge less the Fermi level.", "hole_barrier_eV": "The Fermi level less the substrate's valence edge.", "work_of_separation_J_per_m2": "The energy to part the interface into two relaxed slabs, with the film still strained.", "shortest_distance_across_A": "The shortest distance between an atom of the substrate and one of the film.", "interface_dipole_eV": "How far joining raises the film's levels against the substrate's, from where a common vacuum level puts them."}, "search": ["the learned potential PET-MAD, with D3's dispersion, relaxed 32 placings, and has a work of separation of 2.53 J/m² for this one", "Au₂O₃ ends, before relaxing and in one cell of its face, in O, Au at 0.5 Å, O at 1.1 Å, Au at 1.6 Å"], "other_endings": [], "bonding": "shortest distance across 2.24 Å (Ag–O, the film's atom first); contacts within 1.17 times their covalent radii and 0.7 Å of both atoms' shortest: Ag–O 8.6 per nm² at 2.24–2.43 Å, Ag–Au 12.3 per nm² at 2.62–3.01 Å", "structure": {"cell_A": [[-7.694, 0.0, 0.0], [0.0, -10.542, 0.0], [0.0, 0.0, 46.08]], "symbols": "O Au O Au O O Au O Au O O Au O Au O O Au O Au O O Au O Au O O Au O Au O O Au O Au O O Au O Au O O Au O Au O O Au O Au O O Au O Au O O Au O Au O O Au O Au O O Au O Au O O Au O Au O O Au O Au O O Au O Au O O Au O Au O O Au O Au O O Au O Au O O Au O Au O O Au O Au O O Au O Au O O Au O Au O O Au O Au O O Au O Au O O Au O Au O O Au O Au O Ag Ag Ag Ag Ag Ag Ag Ag Ag Ag Ag Ag Ag Ag Ag Ag Ag Ag Ag Ag Ag Ag Ag Ag Ag Ag Ag Ag Ag Ag Ag Ag Ag Ag Ag Ag Ag Ag Ag Ag Ag Ag Ag Ag Ag Ag Ag Ag Ag Ag Ag Ag Ag Ag Ag", "substrate_atoms": 140, "positions_from_the_learned_potential_A": [[-6.6, -2.61, 6.83], [-5.21, -3.88, 7.34], [-3.85, -5.28, 7.61], [-6.93, -1.42, 8.35], [-4.44, -2.82, 8.97], [-7.24, -0.18, 9.98], [-3.89, -4.04, 10.47], [-6.49, -2.64, 11.05], [-3.87, -1.23, 11.63], [-3.36, -5.08, 12.1], [-4.33, -2.44, 13.2], [-2.91, -3.87, 13.67], [-5.51, -5.27, 14.26], [-4.83, -1.4, 14.85], [-6.25, -2.83, 15.32], [-5.29, -0.19, 16.42], [-5.79, -4.04, 16.89], [-4.55, -2.64, 17.47], [-5.79, -1.23, 18.06], [-5.29, -5.08, 18.53], [-6.25, -2.44, 19.63], [-4.83, -3.87, 20.1], [-3.59, -5.27, 20.69], [-6.75, -1.4, 21.28], [-4.33, -2.83, 21.75], [-7.21, -0.19, 22.85], [-3.87, -4.04, 23.33], [-6.48, -2.63, 23.9], [-3.88, -1.25, 24.49], [-3.38, -5.08, 24.99], [-4.38, -2.46, 25.99], [-3.03, -3.85, 26.6], [-5.72, -5.22, 27.39], [-5.15, -1.38, 27.76], [-6.55, -2.8, 28.21], [-2.75, -2.61, 6.83], [-1.36, -3.88, 7.34], [-0.0, -5.28, 7.61], [-3.08, -1.42, 8.35], [-0.6, -2.82, 8.97], [-3.39, -0.18, 9.98], [-0.05, -4.04, 10.47], [-2.64, -2.64, 11.05], [-0.03, -1.23, 11.63], [-7.21, -5.08, 12.1], [-0.48, -2.44, 13.2], [-6.75, -3.87, 13.67], [-1.66, -5.27, 14.26], [-0.98, -1.4, 14.85], [-2.4, -2.83, 15.32], [-1.44, -0.19, 16.42], [-1.94, -4.04, 16.89], [-0.7, -2.64, 17.47], [-1.94, -1.23, 18.06], [-1.44, -5.08, 18.53], [-2.4, -2.44, 19.63], [-0.98, -3.87, 20.1], [-7.43, -5.27, 20.69], [-2.91, -1.4, 21.28], [-0.48, -2.83, 21.75], [-3.36, -0.19, 22.85], [-0.03, -4.04, 23.32], [-2.63, -2.64, 23.9], [-0.04, -1.25, 24.49], [-7.23, -5.09, 24.97], [-0.56, -2.45, 25.99], [-6.91, -3.86, 26.57], [-1.9, -5.25, 27.44], [-1.25, -1.34, 27.76], [-2.6, -2.79, 28.23], [-4.68, -7.88, 6.83], [-3.28, -9.15, 7.34], [-1.93, -0.0, 7.61], [-5.01, -6.69, 8.35], [-2.52, -8.09, 8.97], [-5.31, -5.45, 9.98], [-1.97, -9.31, 10.47], [-4.56, -7.91, 11.05], [-1.95, -6.51, 11.63], [-1.44, -10.35, 12.1], [-2.4, -7.71, 13.2], [-0.98, -9.14, 13.67], [-3.59, 0.0, 14.26], [-2.91, -6.67, 14.85], [-4.33, -8.1, 15.32], [-3.36, -5.46, 16.42], [-3.87, -9.31, 16.89], [-2.62, -7.91, 17.47], [-3.87, -6.51, 18.06], [-3.36, -10.35, 18.53], [-4.33, -7.71, 19.63], [-2.91, -9.14, 20.1], [-1.66, 0.0, 20.69], [-4.83, -6.67, 21.28], [-2.4, -8.1, 21.75], [-5.29, -5.46, 22.85], [-1.95, -9.31, 23.32], [-4.56, -7.91, 23.89], [-1.97, -6.52, 24.5], [-1.46, -10.35, 24.97], [-2.5, -7.73, 25.99], [-1.13, -9.12, 26.58], [-3.81, -10.51, 27.37], [-3.26, -6.66, 27.77], [-4.61, -8.12, 28.2], [-0.83, -7.88, 6.83], [-7.13, -9.15, 7.34], [-5.77, -0.0, 7.61], [-1.16, -6.69, 8.35], [-6.37, -8.09, 8.97], [-1.47, -5.45, 9.98], [-5.82, -9.31, 10.47], [-0.72, -7.91, 11.05], [-5.8, -6.51, 11.63], [-5.29, -10.35, 12.1], [-6.25, -7.71, 13.2], [-4.83, -9.14, 13.67], [-7.43, 0.0, 14.26], [-6.75, -6.67, 14.85], [-0.48, -8.1, 15.32], [-7.21, -5.46, 16.42], [-0.02, -9.31, 16.89], [-6.47, -7.91, 17.47], [-0.02, -6.51, 18.06], [-7.21, -10.35, 18.53], [-0.48, -7.71, 19.63], [-6.75, -9.14, 20.1], [-5.51, 0.0, 20.69], [-0.98, -6.67, 21.28], [-6.25, -8.1, 21.75], [-1.44, -5.46, 22.85], [-5.8, -9.31, 23.31], [-0.72, -7.9, 23.9], [-5.81, -6.52, 24.48], [-5.31, -10.36, 24.96], [-6.33, -7.73, 25.98], [-4.99, -9.14, 26.55], [-7.6, -10.47, 27.36], [-7.07, -6.64, 27.76], [-0.77, -8.06, 28.22], [-6.25, -9.86, 39.25], [-4.57, -9.59, 36.92], [-4.99, -0.69, 34.6], [-6.1, -9.98, 32.24], [-4.38, -9.82, 29.81], [-0.65, -1.24, 39.25], [-6.67, -0.97, 36.92], [-7.09, -2.61, 34.6], [-0.52, -1.38, 32.31], [-6.63, -1.01, 29.99], [-3.45, -0.28, 39.25], [-1.77, -0.01, 36.92], [-2.2, -1.65, 34.6], [-3.35, -0.39, 32.29], [-1.67, -0.11, 30.05], [-7.65, -4.11, 39.25], [-5.97, -3.84, 36.92], [-6.39, -5.49, 34.6], [-7.5, -4.23, 32.29], [-5.76, -4.08, 29.87], [-2.75, -3.16, 39.25], [-1.08, -2.88, 36.92], [-1.5, -4.53, 34.6], [-2.61, -3.31, 32.27], [-0.89, -3.05, 29.98], [-5.55, -2.2, 39.25], [-3.87, -1.93, 36.92], [-4.29, -3.57, 34.6], [-5.43, -2.34, 32.26], [-3.77, -2.07, 30.05], [-6.95, -6.99, 39.25], [-5.27, -6.72, 36.92], [-5.69, -8.36, 34.6], [-6.81, -7.14, 32.28], [-5.19, -6.79, 29.99], [-2.05, -6.03, 39.25], [-0.38, -5.76, 36.92], [-0.8, -7.4, 34.6], [-1.94, -6.16, 32.31], [-0.29, -5.81, 30.07], [-4.85, -5.07, 39.25], [-3.17, -4.8, 36.92], [-3.6, -6.44, 34.6], [-4.72, -5.19, 32.25], [-3.01, -4.94, 29.91], [-1.35, -8.91, 39.25], [-7.37, -8.63, 36.92], [-0.1, -10.28, 34.6], [-1.2, -9.04, 32.31], [-7.17, -8.83, 29.92], [-4.15, -7.95, 39.25], [-2.47, -7.68, 36.92], [-2.9, -9.32, 34.6], [-4.02, -8.1, 32.23], [-2.29, -7.85, 30.04]], "relaxed_positions_A": [[-6.6, -2.61, 6.83], [-5.21, -3.88, 7.34], [-3.85, -5.28, 7.61], [-6.93, -1.42, 8.35], [-4.44, -2.82, 8.97], [-7.24, -0.18, 9.98], [-3.89, -4.04, 10.47], [-6.49, -2.64, 11.05], [-3.87, -1.23, 11.63], [-3.36, -5.08, 12.1], [-4.33, -2.44, 13.2], [-2.91, -3.87, 13.67], [-5.51, -5.27, 14.26], [-4.83, -1.4, 14.85], [-6.25, -2.83, 15.32], [-5.29, -0.19, 16.42], [-5.79, -4.04, 16.89], [-4.55, -2.64, 17.47], [-5.79, -1.23, 18.06], [-5.29, -5.08, 18.53], [-6.25, -2.44, 19.63], [-4.83, -3.87, 20.1], [-3.59, -5.27, 20.69], [-6.75, -1.4, 21.28], [-4.33, -2.83, 21.75], [-7.21, -0.19, 22.85], [-3.88, -4.04, 23.32], [-6.5, -2.63, 23.89], [-3.88, -1.24, 24.48], [-3.38, -5.07, 24.99], [-4.37, -2.46, 25.99], [-3.02, -3.86, 26.59], [-5.72, -5.22, 27.36], [-5.15, -1.39, 27.74], [-6.55, -2.79, 28.19], [-2.75, -2.61, 6.83], [-1.36, -3.88, 7.34], [-0.0, -5.28, 7.61], [-3.08, -1.42, 8.35], [-0.6, -2.82, 8.97], [-3.39, -0.18, 9.98], [-0.05, -4.04, 10.47], [-2.64, -2.64, 11.05], [-0.03, -1.23, 11.63], [-7.21, -5.08, 12.1], [-0.48, -2.44, 13.2], [-6.75, -3.87, 13.67], [-1.66, -5.27, 14.26], [-0.98, -1.4, 14.85], [-2.4, -2.83, 15.32], [-1.44, -0.19, 16.42], [-1.94, -4.04, 16.89], [-0.7, -2.64, 17.47], [-1.94, -1.23, 18.06], [-1.44, -5.08, 18.53], [-2.4, -2.44, 19.63], [-0.98, -3.87, 20.1], [-7.43, -5.27, 20.69], [-2.91, -1.4, 21.28], [-0.48, -2.83, 21.75], [-3.36, -0.19, 22.85], [-0.03, -4.04, 23.32], [-2.64, -2.64, 23.89], [-0.05, -1.24, 24.48], [-7.23, -5.09, 24.97], [-0.57, -2.45, 25.97], [-6.91, -3.86, 26.55], [-1.9, -5.26, 27.41], [-1.26, -1.35, 27.75], [-2.58, -2.81, 28.23], [-4.68, -7.88, 6.83], [-3.28, -9.15, 7.34], [-1.93, -0.0, 7.61], [-5.01, -6.69, 8.35], [-2.52, -8.09, 8.97], [-5.31, -5.45, 9.98], [-1.97, -9.31, 10.47], [-4.56, -7.91, 11.05], [-1.95, -6.51, 11.63], [-1.44, -10.35, 12.1], [-2.4, -7.71, 13.2], [-0.98, -9.14, 13.67], [-3.59, 0.0, 14.26], [-2.91, -6.67, 14.85], [-4.33, -8.1, 15.32], [-3.36, -5.46, 16.42], [-3.87, -9.31, 16.89], [-2.62, -7.91, 17.47], [-3.87, -6.51, 18.06], [-3.36, -10.35, 18.53], [-4.33, -7.71, 19.63], [-2.91, -9.14, 20.1], [-1.66, 0.0, 20.69], [-4.83, -6.67, 21.28], [-2.4, -8.1, 21.75], [-5.29, -5.46, 22.85], [-1.96, -9.31, 23.32], [-4.57, -7.91, 23.89], [-1.97, -6.51, 24.49], [-1.45, -10.34, 24.97], [-2.49, -7.73, 25.99], [-1.12, -9.12, 26.57], [-3.81, -10.52, 27.35], [-3.25, -6.68, 27.75], [-4.6, -8.12, 28.19], [-0.83, -7.88, 6.83], [-7.13, -9.15, 7.34], [-5.77, -0.0, 7.61], [-1.16, -6.69, 8.35], [-6.37, -8.09, 8.97], [-1.47, -5.45, 9.98], [-5.82, -9.31, 10.47], [-0.72, -7.91, 11.05], [-5.8, -6.51, 11.63], [-5.29, -10.35, 12.1], [-6.25, -7.71, 13.2], [-4.83, -9.14, 13.67], [-7.43, 0.0, 14.26], [-6.75, -6.67, 14.85], [-0.48, -8.1, 15.32], [-7.21, -5.46, 16.42], [-0.02, -9.31, 16.89], [-6.47, -7.91, 17.47], [-0.02, -6.51, 18.06], [-7.21, -10.35, 18.53], [-0.48, -7.71, 19.63], [-6.75, -9.14, 20.1], [-5.51, 0.0, 20.69], [-0.98, -6.67, 21.28], [-6.25, -8.1, 21.75], [-1.44, -5.46, 22.85], [-5.8, -9.31, 23.31], [-0.73, -7.9, 23.9], [-5.81, -6.52, 24.48], [-5.3, -10.36, 24.95], [-6.33, -7.73, 25.97], [-4.98, -9.14, 26.54], [-7.61, -10.49, 27.34], [-7.05, -6.64, 27.76], [-0.75, -8.05, 28.21], [-6.26, -9.85, 39.22], [-4.58, -9.57, 36.89], [-5.01, -0.68, 34.57], [-6.09, -9.98, 32.22], [-4.39, -9.83, 29.76], [-0.66, -1.22, 39.22], [-6.68, -0.95, 36.89], [-7.1, -2.59, 34.57], [-0.53, -1.37, 32.28], [-6.64, -1.02, 29.96], [-3.46, -0.26, 39.22], [-1.79, 0.01, 36.89], [-2.21, -1.63, 34.57], [-3.35, -0.39, 32.27], [-1.68, -0.09, 30.03], [-7.66, -4.1, 39.22], [-5.98, -3.82, 36.89], [-6.4, -5.47, 34.57], [-7.5, -4.23, 32.27], [-5.77, -4.08, 29.83], [-2.76, -3.14, 39.22], [-1.09, -2.86, 36.89], [-1.51, -4.51, 34.57], [-2.61, -3.3, 32.25], [-0.9, -3.06, 29.97], [-5.56, -2.18, 39.22], [-3.88, -1.91, 36.89], [-4.31, -3.55, 34.57], [-5.43, -2.34, 32.23], [-3.77, -2.06, 30.03], [-6.96, -6.97, 39.22], [-5.28, -6.7, 36.89], [-5.7, -8.34, 34.57], [-6.81, -7.14, 32.26], [-5.2, -6.79, 29.96], [-2.06, -6.01, 39.22], [-0.39, -5.74, 36.89], [-0.81, -7.38, 34.57], [-1.94, -6.15, 32.28], [-0.3, -5.81, 30.06], [-4.86, -5.05, 39.22], [-3.18, -4.78, 36.89], [-3.61, -6.43, 34.57], [-4.71, -5.18, 32.23], [-3.03, -4.94, 29.86], [-1.36, -8.89, 39.22], [-7.38, -8.61, 36.89], [-0.11, -10.26, 34.57], [-1.2, -9.04, 32.28], [-7.17, -8.83, 29.9], [-4.16, -7.93, 39.22], [-2.49, -7.66, 36.89], [-2.91, -9.3, 34.57], [-4.02, -8.1, 32.21], [-2.3, -7.84, 30.02]], "largest_force_eV_per_A": 0.027}, "notes_on_the_results": {"known_limit": "Against measurements of liquid metals on crystals with a gap, this method's works of separation did worse than predicting no change. They are those of ideal, clean faces, and can be many times the measured ones, above all on diamond, SiC and nitrides. Our DFT code often warns that a k-mesh, which is shifted off Γ, lacks the crystal's symmetry. For 107 bulk crystals with that warning, the HSE06 gaps were within 0.1 eV of VASP's. Its effect on the slabs is untested. ", "warnings": ["Alone, the slab of Au₂O₃ has states deep in its gap, as a face that isn't fully reconstructed does. Its bare levels, the dipole and the work may therefore be far from a real surface's, and so may the line-up where the crystals hardly bond."]}, "run_times": ["structure search with the learned potential PET-MAD and D3 (195 atoms): 514 s on 16 vCPUs (AMD EPYC).", "r²SCAN+rVV10 potentials and edges of a bulk crystal in our DFT code (10 atoms): 10 s on 16 vCPUs (AMD EPYC).", "HSE06 band edges of a bulk crystal in our DFT code (10 atoms): 13 s on 16 vCPUs (AMD EPYC).", "r²SCAN+rVV10 relaxation of a slab in our DFT code, 3 runs (55 to 195 atoms): 47 to 495 s each on 16 vCPUs (AMD EPYC).", "r²SCAN+rVV10 single point of a slab in our DFT code (195 atoms): 466 s on 60 vCPUs (Intel Xeon).", "r²SCAN+rVV10 single point of a slab in our DFT code, 2 runs (55 to 140 atoms): 56 to 245 s each on 16 vCPUs (AMD EPYC)."]}